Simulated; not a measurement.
{"property": "segregation of a dopant, solute or vacancy to a planar fault", "host": "SiC", "host_structure": "zinc-blende", "fault": "extrinsic stacking fault on (1 1 1)", "guest": "C on a site of Si, neutral", "series": ["Guests on sites of Si at the extrinsic stacking fault on (1 1 1) in zinc-blende SiC"], "definition": "A segregation energy is that of the cell with the guest at a site, less that with it at the reference, 11.6 Å from the fault's middle. A negative one means that the fault binds the guest. The record is for this charge alone, which needn't be the stable one.", "method": "r²SCAN, with plane waves and PAW, in a fixed periodic cell of 240 sites, in which the faults lie 25 Å apart and the guest 10.7 Å from its images. The learned potential PET-MAD, which knows no charge, relaxed 24 starts, with the guest or its neighbours pushed off each site. r²SCAN relaxed every atom, from each ideal site, shaken and without symmetry. The plane waves faded out smoothly about a cutoff of 390 eV, with Gaussian smearing of 0.01 eV, and energies are taken to zero width. The k-mesh was 2×2×1, shifted off Γ. The DFT code's search for lower electronic states ran on each final structure, and included magnetic ones. HSE06 and PBEsol repeated the main sites as single points on r²SCAN's structures, at 390 and 390 eV. The structures were scaled by 1.000 for PBEsol, which brings the pure host to that functional's own volume. There is no spin–orbit coupling, and no vibration or temperature. Neighbours are listed out to 2.30 Å, or to 1.22 times the nearest one's distance if that is more.", "known_errors": "No segregation energy has been checked against a measurement. Wider or longer cells moved ten guests' energies by 0.003 eV (3%) on average, and at most by 0.019. A search with about three times the starts, and harder shakes, changed one of 32 cases drawn at random by over 0.01 eV: an interstitial H, by 0.08. None of those guests had a lone pair.", "segregation_energy_on_the_site_nearest_the_fault's_middle_eV": {"r2SCAN": -0.007, "HSE06": -0.009, "PBEsol": -0.013}, "agreement": "A method is within 0.01 of zero, so the sign is unsure. They span 0.006, or 62% of their mean size.", "lowest_site_near_the_fault": {"height_ang": 4.09, "segregation_energy_eV": {"r2SCAN": -0.018, "HSE06": -0.02, "PBEsol": -0.024}}, "sites": [{"height_ang": -0.95, "segregation_energy_eV": {"r2SCAN": -0.007, "HSE06": -0.009, "PBEsol": -0.013}, "r2SCAN": {"without_the_guest": {"stacking": "cubic", "neighbours_ang": "4 C at 1.885", "bader_charge_e": 2.9}, "neighbours_ang": "4 C at 1.676", "move_off_the_site_ang": 0.01, "bader_charge_e": 0.09, "gap_on_a_mesh_that_misses_the_band_edges_eV": 2.22}}, {"height_ang": 1.57, "segregation_energy_eV": {"r2SCAN": 0.036, "HSE06": 0.032, "PBEsol": 0.035}, "r2SCAN": {"without_the_guest": {"stacking": "hexagonal", "neighbours_ang": "3 C at 1.888, 1 C at 1.893", "bader_charge_e": 2.88}, "neighbours_ang": "3 C at 1.680, 1 C at 1.696", "move_off_the_site_ang": 0.01, "bader_charge_e": 0.08, "gap_on_a_mesh_that_misses_the_band_edges_eV": 2.21}}, {"height_ang": -3.47, "segregation_energy_eV": {"r2SCAN": 0.035}, "r2SCAN": {"without_the_guest": {"stacking": "hexagonal", "neighbours_ang": "3 C at 1.888, 1 C at 1.893", "bader_charge_e": 2.88}, "neighbours_ang": "3 C at 1.680, 1 C at 1.696", "move_off_the_site_ang": 0.01, "bader_charge_e": 0.08, "gap_on_a_mesh_that_misses_the_band_edges_eV": 2.23}}, {"height_ang": 4.09, "segregation_energy_eV": {"r2SCAN": -0.018, "HSE06": -0.02, "PBEsol": -0.024}, "r2SCAN": {"without_the_guest": {"stacking": "cubic", "neighbours_ang": "4 C at 1.885", "bader_charge_e": 2.9}, "neighbours_ang": "4 C at 1.677", "move_off_the_site_ang": 0.01, "bader_charge_e": 0.09, "gap_on_a_mesh_that_misses_the_band_edges_eV": 2.21}}, {"height_ang": -11.01, "segregation_energy_eV": {"r2SCAN": 0.0}, "r2SCAN": {"without_the_guest": {"stacking": "cubic", "neighbours_ang": "4 C at 1.886", "bader_charge_e": 2.89}, "neighbours_ang": "1 C at 1.677, 3 C at 1.682", "move_off_the_site_ang": 0.0, "bader_charge_e": 0.08, "gap_on_a_mesh_that_misses_the_band_edges_eV": 2.26}}, {"height_ang": 11.64, "role": "the reference", "stands_at_eV": 0.0, "r2SCAN": {"without_the_guest": {"stacking": "cubic", "neighbours_ang": "4 C at 1.886", "bader_charge_e": 2.89}, "neighbours_ang": "4 C at 1.681", "move_off_the_site_ang": 0.0, "bader_charge_e": 0.08, "gap_on_a_mesh_that_misses_the_band_edges_eV": 2.25}}], "change_in_the_fault's_energy_for_each_percent_of_those_sites_mJ_per_m2": {"about": "It's an estimate for dilute guests spread at random, with no segregation. One part sums the energies on the 4 atomic planes of Si nearest the fault, and is uncertain by about 0.4, from the reference alone. The other is from the fault's own stress, as each per cent changes the lattice by −0.155%, taken as alike along all axes.", "r2SCAN": -0.9, "its_parts": {"from_the_sites": 0.9, "from_the_lattice": -1.8}}, "relaxation_volume_at_the_reference_from_the_cell's_pressure_r2SCAN_ang3": -9.6, "clean_fault_r2SCAN": {"energy_mJ_per_m2": -1.5, "expansion_along_the_normal_ang": 0.015, "volume_for_each_site_ang3": 10.34}, "perfect_crystal_r2SCAN": {"space_group": "F-43m (216)", "unstrained_cell_to_which_the_indices_refer": {"a_ang": 4.356, "b_ang": 4.356, "c_ang": 4.356, "alpha": 90.0, "beta": 90.0, "gamma": 90.0}, "bulk_modulus_at_fixed_shape_and_sites_GPa": 227, "unstrained_gap_eV": 1.72}, "structures_r2SCAN": {"about": "The atoms are those nearest the guest, in Å from it, with z along the fault's normal.", "cell_ang": [[9.241, -5.336, 0.0], [0.0, 10.671, 0.0], [0.0, 0.0, 25.167]], "at_a_height_of_-0.95_ang": ["C 0.000 0.000 0.000", "C 0.000 0.000 1.675", "C -1.369 -0.790 -0.562", "C 1.369 -0.790 -0.562", "C 0.000 1.580 -0.562", "Si 1.524 0.880 2.461", "Si 0.000 -1.760 2.461", "Si -1.524 0.880 2.461", "Si 1.529 2.618 0.002", "Si 3.032 0.015 0.002", "Si -1.503 -2.633 0.002", "Si 1.503 -2.633 0.002", "Si -3.032 0.015 0.002", "Si -1.529 2.618 0.002", "Si -1.504 -0.868 -2.490", "Si 1.504 -0.868 -2.490", "Si 0.000 1.737 -2.490", "C 0.000 0.000 -3.176"], "at_the_reference": ["C 0.000 0.000 0.000", "C 0.000 0.000 1.678", "C 1.373 0.793 -0.560", "C 0.000 -1.586 -0.560", "C -1.374 0.793 -0.560", "Si -1.525 -0.880 2.459", "Si 1.524 -0.880 2.459", "Si 0.000 1.760 2.459", "Si 1.504 0.868 -2.479", "Si 0.000 -1.737 -2.479", "Si -1.505 0.868 -2.479", "Si 1.504 2.633 0.006", "Si 3.032 -0.014 0.006", "Si -1.528 -2.619 0.006", "Si 1.528 -2.619 0.006", "Si -3.032 -0.014 0.006", "Si -1.504 2.633 0.006"]}, "run_times": ["r²SCAN relaxation of the perfect crystal, in the DFT code (2 atoms): 8 s on 8 vCPUs (AMD EPYC).", "r²SCAN relaxation of a fault, with single points of it and of the perfect crystal, in the DFT code (20 atoms): 52 s on 16 vCPUs (Intel Xeon 6975P-C).", "a search of a guest's sites and forms on the learned potential PET-MAD (240 atoms): 181 s on 16 vCPUs (AMD EPYC).", "r²SCAN runs of the wide cell without a guest, in the DFT code, 2 runs (240 atoms): 19 to 117 s each on 16 vCPUs (AMD EPYC 9755).", "r²SCAN relaxation and single point of a guest at one site, in the DFT code, 6 runs (240 atoms): 119 to 285 s each on 16 vCPUs (AMD EPYC, AMD EPYC 9755, Intel Xeon).", "HSE06 single points on r²SCAN's structures, in the DFT code (240 atoms): 1,345 s on 32 vCPUs (AMD EPYC 9755).", "PBEsol search for the perfect crystal's volume, in the DFT code (2 atoms): 3 s on 8 vCPUs (AMD EPYC).", "PBEsol single points on r²SCAN's structures, in the DFT code, 4 runs (240 atoms): 76 to 151 s each on 16 vCPUs (AMD EPYC, Intel Xeon, Intel Xeon 6975P-C)."]}